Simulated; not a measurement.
{"material": "I4/mmm K₂HgO₂(001) on C2/m Sc₂Si₂O₇(110)", "family": "junctions of semiconductors and insulators", "design": {"substrate": "Sc2Si2O7", "film": "K2HgO2", "fit": 1}, "method": "One abrupt interface between two stoichiometric slabs in vacuum, at 0 K, with the film strained to the substrate. Indices are on the axes of each space group's standard setting. Each crystal was relaxed beforehand in r²SCAN+rVV10 in VASP. The learned potential PET-MAD ranked its faces and endings, and with D3 chose the arrangement, and but for magnetic metals and some other magnets set the film's thinning and inner displacements and each slab's far face, which DFT holds as they are. r²SCAN+rVV10 in our DFT code (PAW, 480 eV, dipole correction) relaxed up to 6 Å on each side of the interface, and the same atoms of each slab alone, for up to three pairs of endings. The values are those of the pair with the highest work of separation less the cost of its two cuts, which is the potential's less what the bare slabs gain in DFT. Band edges are those of the unstrained bulk crystals in HSE06, plus any spin–orbit shift from r²SCAN in VASP, lined up by the atoms' potentials in each slab's middle, and followed to the interface along any field there.", "check_against_measurements": {"summary": "The valence offsets were compared with published measurements on 103 pairs, whatever face was measured, and the conduction offsets on 40, many of them derived from measured gaps. They were 0.91 and 0.93 eV off (root mean square). Half of the valence offsets were within 0.38 eV, but 19 missed by over 1 eV, and the worst by 3.9 eV. Sorted afterwards, those with a face that is said to be made neutral by a partly filled plane, or with a warning of a field, did no better than predicting no change, and those with a gap of over 6 eV were about 1.2 eV off. The work and the dipole are unchecked. About a fifth of the library was added after this comparison: most of its magnets, ordered alloys and semimetals, every crystal of over 24 atoms, and those with Pr, Nd or a noble gas.", "properties": {"valence offset": {"bar": "missed, with a mean error in a change of 0.92 eV, against a bar of 0.35 and 1.76 for predicting no change", "least_change_taken_as_resolved": "0.95 eV"}, "conduction offset": {"bar": "missed, with a mean error in a change of 0.70 eV, against a bar of 0.35 and 1.42 for predicting no change", "least_change_taken_as_resolved": "0.95 eV"}}}, "known_limit": "Our DFT code often warns that a k-mesh, which is shifted off Γ, lacks the crystal's symmetry. For 107 bulk crystals with that warning, the HSE06 gaps were within 0.1 eV of VASP's. Its effect on the slabs is untested.", "warnings": ["Nothing tests how far the two crystals would react in time, or whether this interface could be grown. Other faces, endings or oxygen contents can give very different values."], "substrate": {"formula": "Sc2Si2O7", "space_group": "C2/m", "lattice_lengths_A": [6.513, 8.496, 4.681], "face": "(110)", "cells_in_the_ending": 1, "outer_planes_before_relaxing": "O₂, Sc at 0.4 Å, Si at 0.9 Å, O at 1.6 Å", "on_the_relaxed_bare_face": "each element's outermost atom lies at a depth of 0.0 Å for O, 0.7 Å for Sc and 0.9 Å for Si", "hse06_gap_eV": 6.39, "r2scan_rvv10_gap_without_spin_orbit_coupling_eV": 4.94, "spin_orbit_coupling_included": false, "bare_ionisation_energy_eV": 8.66, "bare_electron_affinity_eV": 2.28}, "film": {"formula": "K2HgO2", "space_group": "I4/mmm", "lattice_lengths_A": [3.856, 3.856, 13.988], "face": "(001)", "cells_in_the_ending": 1, "outer_planes_before_relaxing": "K, O at 0.4 Å, Hg at 2.4 Å", "on_the_relaxed_bare_face": "each element's outermost atom lies at a depth of 0.0 Å for K, 0.4 Å for O and 2.4 Å for Hg", "note": "The lattice lengths are the unstrained crystal's, and the bare levels the strained film's.", "hse06_gap_eV": 3.29, "r2scan_rvv10_gap_without_spin_orbit_coupling_eV": 2.36, "spin_orbit_coupling_included": true, "bare_ionisation_energy_eV": 3.84, "bare_electron_affinity_eV": 0.55}, "fit": "5 cells of K₂HgO₂(001) on 3 of Sc₂Si₂O₇(110), with [1-10] along [1-10], in 74.5 Å² and 207 atoms; the film is strained by +3.7% and −3.4% in the plane and +0.2% along its normal", "values": {"valence_offset_eV": 1.49, "conduction_offset_eV": -1.61, "work_of_separation_J_per_m2": 0.56, "shortest_distance_across_A": 2.04, "interface_dipole_eV": -3.34, "alignment": "straddling (type I), with the lower conduction edge in K₂HgO₂ and the higher valence edge in K₂HgO₂"}, "standard_errors": {}, "definitions": {"valence_offset_eV": "The film's valence edge less the substrate's.", "conduction_offset_eV": "The film's conduction edge less the substrate's.", "work_of_separation_J_per_m2": "The energy to part the interface into two relaxed slabs, with the film still strained.", "shortest_distance_across_A": "The shortest distance between an atom of the substrate and one of the film.", "interface_dipole_eV": "How far joining raises the film's levels against the substrate's, from where a common vacuum level puts them."}, "search": ["the learned potential PET-MAD, with D3's dispersion, relaxed 32 placings, and has a work of separation of 0.60 J/m² for this one", "Sc₂Si₂O₇ ends, before relaxing and in one cell of its face, in O₂, Sc at 0.4 Å, Si at 0.9 Å, O at 1.6 Å", "K₂HgO₂ ends, before relaxing and in one cell of its face, in K, O at 0.4 Å, Hg at 2.4 Å"], "other_endings": [], "bonding": "shortest distance across 2.04 Å (O–Sc, the film's atom first); contacts within 1.17 times their covalent radii and 0.7 Å of both atoms' shortest: O–Sc 2.7 per nm² at 2.04–2.12 Å, K–O 13.4 per nm² at 2.62–3.08 Å, K–Sc 2.7 per nm² at 3.35–3.45 Å, K–Si 1.3 per nm² at 3.37 Å", "structure": {"cell_A": [[-0.717, 5.304, 0.0], [-14.043, 0.0, 0.0], [0.0, 0.0, 53.76]], "symbols": "O O Sc Si O O O Si Sc O O O O Sc Si O O O Si Sc O O O O Sc Si O O O Si Sc O O O O Sc Si O O O Si Sc O O O O Sc Si O O O Si Sc O O O O Sc Si O O O Si Sc O O O O Sc Si O O O Si Sc O O O O Sc Si O O O Si Sc O O O O Sc Si O O O Si Sc O O O O Sc Si O O O Si Sc O O O O Sc Si O O O Si Sc O O O O Sc Si O O O Si Sc O O K O Hg O K K O Hg O K K O Hg O K K O Hg O K K O Hg O K K O Hg O K K O Hg O K K O Hg O K K O Hg O K K O Hg O K K O Hg O K K O Hg O K K O Hg O K K O Hg O K K O Hg O K", "substrate_atoms": 132, "positions_from_the_learned_potential_A": [[-6.74, 0.29, 7.08], [-9.76, 2.59, 6.84], [-8.34, 3.84, 7.52], [-5.98, 1.57, 7.73], [-7.08, 2.56, 8.49], [-5.01, 1.01, 8.93], [-8.98, 4.14, 9.38], [-9.15, 0.02, 10.07], [-7.57, 2.89, 10.51], [-6.45, 4.66, 10.85], [-8.23, 0.98, 11.02], [-6.17, 2.13, 12.0], [-8.7, 3.8, 12.0], [-6.83, 0.2, 12.43], [-5.24, 3.16, 12.87], [-6.17, 4.28, 13.61], [-9.17, 2.3, 14.01], [-7.49, 0.33, 14.41], [-8.42, 1.45, 15.15], [-6.83, 4.41, 15.58], [-4.96, 0.81, 16.01], [-7.49, 2.48, 16.01], [-5.45, 3.63, 17.09], [-7.99, 5.3, 17.09], [-6.11, 1.7, 17.52], [-9.2, 4.66, 17.96], [-9.42, 0.47, 18.7], [-8.45, 3.8, 19.1], [-6.78, 1.83, 19.5], [-7.7, 2.95, 20.24], [-5.4, 0.61, 20.67], [-8.92, 2.27, 21.03], [-6.77, 3.96, 21.11], [-9.32, 5.14, 21.88], [-6.51, 1.5, 22.25], [-5.35, 3.19, 22.68], [-7.78, 0.76, 22.96], [-8.74, 1.86, 23.68], [-7.89, 4.96, 23.96], [-5.97, 3.39, 24.75], [-7.15, 4.42, 25.3], [-9.68, 2.38, 25.38], [-8.23, 3.5, 26.13], [-5.75, 0.39, 26.02], [-2.05, 0.29, 7.08], [-5.08, 2.59, 6.84], [-3.65, 3.84, 7.52], [-1.3, 1.57, 7.73], [-2.4, 2.56, 8.49], [-0.33, 1.01, 8.93], [-4.29, 4.14, 9.38], [-4.47, 0.02, 10.07], [-2.88, 2.89, 10.51], [-1.77, 4.66, 10.85], [-3.55, 0.98, 11.02], [-1.49, 2.13, 12.0], [-4.02, 3.8, 12.0], [-2.15, 0.2, 12.43], [-0.56, 3.16, 12.87], [-1.49, 4.28, 13.61], [-4.49, 2.3, 14.01], [-2.81, 0.33, 14.41], [-3.74, 1.45, 15.15], [-2.15, 4.41, 15.58], [-0.28, 0.81, 16.01], [-2.81, 2.48, 16.01], [-0.77, 3.63, 17.09], [-3.3, 5.3, 17.09], [-1.43, 1.7, 17.52], [-4.52, 4.66, 17.96], [-4.74, 0.47, 18.7], [-3.77, 3.8, 19.1], [-2.1, 1.83, 19.5], [-3.02, 2.95, 20.24], [-0.72, 0.61, 20.67], [-4.24, 2.32, 21.13], [-2.08, 3.98, 21.09], [-4.75, 5.14, 22.15], [-1.85, 1.49, 22.26], [-0.7, 3.21, 22.68], [-3.09, 0.79, 23.08], [-3.98, 1.91, 23.88], [-3.12, 5.03, 24.08], [-1.07, 3.56, 24.81], [-2.25, 4.58, 25.38], [-4.73, 2.21, 25.87], [-3.26, 3.65, 26.24], [-0.81, 0.59, 26.02], [-11.42, 0.29, 7.08], [-0.4, 2.59, 6.84], [-13.02, 3.84, 7.52], [-10.66, 1.57, 7.73], [-11.77, 2.56, 8.49], [-9.69, 1.01, 8.93], [-13.66, 4.14, 9.38], [-13.83, 0.02, 10.07], [-12.25, 2.89, 10.51], [-11.13, 4.66, 10.85], [-12.91, 0.98, 11.02], [-10.85, 2.13, 12.0], [-13.38, 3.8, 12.0], [-11.51, 0.2, 12.43], [-9.92, 3.16, 12.87], [-10.85, 4.28, 13.61], [-13.85, 2.3, 14.01], [-12.17, 0.33, 14.41], [-13.1, 1.45, 15.15], [-11.51, 4.41, 15.58], [-9.64, 0.81, 16.01], [-12.17, 2.48, 16.01], [-10.13, 3.63, 17.09], [-12.67, 5.3, 17.09], [-10.8, 1.7, 17.52], [-13.89, 4.66, 17.96], [-14.1, 0.47, 18.7], [-13.14, 3.8, 19.1], [-11.46, 1.83, 19.5], [-12.39, 2.95, 20.24], [-10.08, 0.61, 20.67], [-13.6, 2.32, 21.12], [-11.47, 3.98, 21.09], [-14.1, 5.14, 22.21], [-11.18, 1.42, 22.29], [-10.02, 3.24, 22.39], [-12.49, 0.86, 23.1], [-13.32, 2.08, 23.77], [-12.71, 5.29, 24.41], [-10.43, 3.91, 24.17], [-11.45, 4.64, 25.2], [-13.81, 2.35, 25.85], [-11.82, 3.33, 26.08], [-10.01, 0.52, 26.01], [-13.11, 0.4, 46.92], [-13.47, 3.05, 46.49], [-13.47, 3.05, 44.52], [-13.48, 3.05, 42.55], [-13.12, 0.39, 42.16], [-13.48, 3.05, 39.92], [-13.12, 0.39, 39.53], [-13.12, 0.39, 37.54], [-13.12, 0.39, 35.55], [-13.48, 3.05, 35.16], [-13.12, 0.39, 32.91], [-13.52, 2.97, 31.86], [-13.58, 2.77, 29.9], [-13.77, 2.65, 27.86], [-12.92, 0.07, 27.95], [-2.16, 2.52, 46.92], [-2.52, 5.17, 46.49], [-2.53, 5.17, 44.52], [-2.54, 5.17, 42.55], [-2.17, 2.52, 42.16], [-2.53, 5.17, 39.92], [-2.17, 2.52, 39.53], [-2.17, 2.52, 37.54], [-2.17, 2.52, 35.55], [-2.53, 5.17, 35.16], [-2.17, 2.52, 32.91], [-2.56, 5.18, 32.75], [-2.42, 5.09, 30.78], [-2.22, 4.96, 28.86], [-2.22, 2.25, 28.21], [-7.64, 1.46, 46.92], [-7.99, 4.11, 46.49], [-8.0, 4.11, 44.52], [-8.01, 4.11, 42.55], [-7.64, 1.46, 42.16], [-8.0, 4.11, 39.92], [-7.64, 1.46, 39.53], [-7.65, 1.45, 37.54], [-7.64, 1.46, 35.55], [-8.0, 4.11, 35.16], [-7.64, 1.46, 32.91], [-8.02, 4.09, 32.73], [-7.82, 4.17, 30.77], [-7.56, 4.28, 28.85], [-7.59, 1.46, 27.96], [-5.26, 4.64, 46.92], [-4.9, 1.99, 46.49], [-4.9, 1.99, 44.52], [-4.91, 1.98, 42.55], [-5.27, 4.64, 42.16], [-4.91, 1.99, 39.92], [-5.27, 4.64, 39.53], [-5.27, 4.64, 37.54], [-5.27, 4.64, 35.55], [-4.91, 1.99, 35.16], [-5.27, 4.64, 32.91], [-4.94, 2.01, 31.98], [-4.98, 2.09, 30.01], [-4.9, 2.14, 27.96], [-4.98, 4.78, 28.08], [-10.73, 3.58, 46.92], [-10.37, 0.93, 46.49], [-10.38, 0.93, 44.52], [-10.39, 0.92, 42.55], [-10.74, 3.58, 42.16], [-10.38, 0.93, 39.92], [-10.74, 3.58, 39.53], [-10.74, 3.58, 37.54], [-10.74, 3.58, 35.55], [-10.38, 0.92, 35.16], [-10.74, 3.58, 32.91], [-10.45, 0.91, 32.68], [-10.38, 1.08, 30.71], [-10.35, 1.24, 28.77], [-10.21, 3.99, 28.26]], "relaxed_positions_A": [[-6.74, 0.29, 7.08], [-9.76, 2.59, 6.84], [-8.34, 3.84, 7.52], [-5.98, 1.57, 7.73], [-7.08, 2.56, 8.49], [-5.01, 1.01, 8.93], [-8.98, 4.14, 9.38], [-9.15, 0.02, 10.07], [-7.57, 2.89, 10.51], [-6.45, 4.66, 10.85], [-8.23, 0.98, 11.02], [-6.17, 2.13, 12.0], [-8.7, 3.8, 12.0], [-6.83, 0.2, 12.43], [-5.24, 3.16, 12.87], [-6.17, 4.28, 13.61], [-9.17, 2.3, 14.01], [-7.49, 0.33, 14.41], [-8.42, 1.45, 15.15], [-6.83, 4.41, 15.58], [-4.96, 0.81, 16.01], [-7.49, 2.48, 16.01], [-5.45, 3.63, 17.09], [-7.99, 5.3, 17.09], [-6.11, 1.7, 17.52], [-9.2, 4.66, 17.96], [-9.42, 0.47, 18.7], [-8.45, 3.8, 19.1], [-6.78, 1.83, 19.5], [-7.7, 2.95, 20.24], [-5.4, 0.61, 20.67], [-8.92, 2.27, 21.03], [-6.77, 3.95, 21.12], [-9.32, 5.14, 21.89], [-6.51, 1.49, 22.25], [-5.35, 3.19, 22.68], [-7.77, 0.75, 22.96], [-8.74, 1.85, 23.68], [-7.89, 4.93, 23.95], [-5.97, 3.39, 24.75], [-7.15, 4.42, 25.3], [-9.67, 2.37, 25.38], [-8.23, 3.49, 26.13], [-5.76, 0.38, 26.01], [-2.05, 0.29, 7.08], [-5.08, 2.59, 6.84], [-3.65, 3.84, 7.52], [-1.3, 1.57, 7.73], [-2.4, 2.56, 8.49], [-0.33, 1.01, 8.93], [-4.29, 4.14, 9.38], [-4.47, 0.02, 10.07], [-2.88, 2.89, 10.51], [-1.77, 4.66, 10.85], [-3.55, 0.98, 11.02], [-1.49, 2.13, 12.0], [-4.02, 3.8, 12.0], [-2.15, 0.2, 12.43], [-0.56, 3.16, 12.87], [-1.49, 4.28, 13.61], [-4.49, 2.3, 14.01], [-2.81, 0.33, 14.41], [-3.74, 1.45, 15.15], [-2.15, 4.41, 15.58], [-0.28, 0.81, 16.01], [-2.81, 2.48, 16.01], [-0.77, 3.63, 17.09], [-3.3, 5.3, 17.09], [-1.43, 1.7, 17.52], [-4.52, 4.66, 17.96], [-4.74, 0.47, 18.7], [-3.77, 3.8, 19.1], [-2.1, 1.83, 19.5], [-3.02, 2.95, 20.24], [-0.72, 0.61, 20.67], [-4.23, 2.32, 21.13], [-2.07, 3.97, 21.09], [-4.75, 5.14, 22.14], [-1.85, 1.49, 22.27], [-0.71, 3.21, 22.68], [-3.09, 0.79, 23.07], [-3.98, 1.89, 23.88], [-3.12, 5.0, 24.06], [-1.06, 3.57, 24.81], [-2.25, 4.57, 25.37], [-4.73, 2.2, 25.86], [-3.26, 3.65, 26.24], [-0.83, 0.59, 26.01], [-11.42, 0.29, 7.08], [-0.4, 2.59, 6.84], [-13.02, 3.84, 7.52], [-10.66, 1.57, 7.73], [-11.77, 2.56, 8.49], [-9.69, 1.01, 8.93], [-13.66, 4.14, 9.38], [-13.83, 0.02, 10.07], [-12.25, 2.89, 10.51], [-11.13, 4.66, 10.85], [-12.91, 0.98, 11.02], [-10.85, 2.13, 12.0], [-13.38, 3.8, 12.0], [-11.51, 0.2, 12.43], [-9.92, 3.16, 12.87], [-10.85, 4.28, 13.61], [-13.85, 2.3, 14.01], [-12.17, 0.33, 14.41], [-13.1, 1.45, 15.15], [-11.51, 4.41, 15.58], [-9.64, 0.81, 16.01], [-12.17, 2.48, 16.01], [-10.13, 3.63, 17.09], [-12.67, 5.3, 17.09], [-10.8, 1.7, 17.52], [-13.89, 4.66, 17.96], [-14.1, 0.47, 18.7], [-13.14, 3.8, 19.1], [-11.46, 1.83, 19.5], [-12.39, 2.95, 20.24], [-10.08, 0.61, 20.67], [-13.6, 2.31, 21.12], [-11.46, 3.97, 21.09], [-14.1, 5.15, 22.21], [-11.18, 1.42, 22.3], [-10.01, 3.25, 22.39], [-12.48, 0.86, 23.1], [-13.32, 2.09, 23.78], [-12.71, 5.3, 24.42], [-10.44, 3.89, 24.18], [-11.46, 4.64, 25.2], [-13.81, 2.35, 25.84], [-11.84, 3.33, 26.09], [-10.0, 0.51, 26.02], [-13.11, 0.4, 46.91], [-13.46, 3.05, 46.48], [-13.47, 3.05, 44.51], [-13.48, 3.04, 42.54], [-13.11, 0.39, 42.15], [-13.47, 3.05, 39.91], [-13.11, 0.39, 39.52], [-13.11, 0.39, 37.53], [-13.11, 0.39, 35.54], [-13.47, 3.05, 35.15], [-13.11, 0.39, 32.91], [-13.51, 2.95, 31.85], [-13.59, 2.77, 29.89], [-13.78, 2.64, 27.86], [-12.92, 0.07, 27.95], [-2.16, 2.52, 46.91], [-2.51, 5.17, 46.48], [-2.52, 5.17, 44.51], [-2.53, 5.17, 42.54], [-2.16, 2.52, 42.15], [-2.52, 5.17, 39.91], [-2.16, 2.52, 39.52], [-2.16, 2.51, 37.53], [-2.16, 2.52, 35.54], [-2.52, 5.17, 35.15], [-2.16, 2.52, 32.91], [-2.54, 5.17, 32.75], [-2.41, 5.08, 30.79], [-2.24, 4.96, 28.87], [-2.23, 2.25, 28.2], [-7.63, 1.46, 46.91], [-7.99, 4.11, 46.48], [-7.99, 4.11, 44.51], [-8.0, 4.11, 42.54], [-7.64, 1.45, 42.15], [-8.0, 4.11, 39.91], [-7.64, 1.46, 39.52], [-7.64, 1.45, 37.53], [-7.64, 1.45, 35.54], [-8.0, 4.11, 35.15], [-7.64, 1.46, 32.91], [-8.02, 4.09, 32.72], [-7.8, 4.17, 30.77], [-7.55, 4.27, 28.86], [-7.58, 1.45, 27.96], [-5.25, 4.64, 46.91], [-4.89, 1.99, 46.48], [-4.9, 1.99, 44.51], [-4.91, 1.98, 42.54], [-5.26, 4.64, 42.15], [-4.9, 1.99, 39.91], [-5.26, 4.64, 39.52], [-5.26, 4.64, 37.53], [-5.26, 4.64, 35.54], [-4.9, 1.99, 35.15], [-5.26, 4.64, 32.91], [-4.95, 2.02, 31.97], [-4.97, 2.09, 30.01], [-4.9, 2.13, 27.97], [-4.98, 4.77, 28.07], [-10.73, 3.58, 46.91], [-10.37, 0.93, 46.48], [-10.37, 0.93, 44.51], [-10.38, 0.92, 42.54], [-10.73, 3.58, 42.15], [-10.37, 0.92, 39.91], [-10.73, 3.58, 39.52], [-10.73, 3.58, 37.53], [-10.73, 3.58, 35.54], [-10.38, 0.92, 35.15], [-10.73, 3.58, 32.91], [-10.44, 0.91, 32.68], [-10.4, 1.08, 30.71], [-10.36, 1.24, 28.78], [-10.21, 3.99, 28.26]], "largest_force_eV_per_A": 0.075}, "run_times": ["structure search with the learned potential PET-MAD and D3 (207 atoms): 515 s on 16 vCPUs (AMD EPYC).", "r²SCAN+rVV10 potentials and edges of a bulk crystal in our DFT code, 2 runs (5 to 11 atoms): 5 to 7 s each on 16 vCPUs (AMD EPYC).", "HSE06 band edges of a bulk crystal in our DFT code, 2 runs (5 to 11 atoms): 7 to 10 s each on 16 vCPUs (AMD EPYC).", "r²SCAN+rVV10 relaxation of a slab in our DFT code, 3 runs (75 to 207 atoms): 129 to 969 s each on 16 vCPUs (Intel Xeon).", "r²SCAN+rVV10 single point of a slab in our DFT code, 3 runs (75 to 207 atoms): 57 to 405 s each on 16 vCPUs (AMD EPYC, Intel Xeon)."]}